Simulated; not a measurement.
{"formula": "Y2SeF4", "space_group": "R-3m", "property": "electric field gradients and quadrupole couplings", "method": {"name": "r²SCAN", "program": "dft", "known_error": "In our tests on 74 crystals, 83 quadrupole couplings of various elements lay typically 10% from the measured ones, and within 25% four times in five, though small ones can be far off."}, "notes": ["The gradients are for atoms at rest. Vzz is the tensor's principal value of largest size. A site's number counts its element's sites in the structure's order.", "The remaining notes are on the crystal's structure and ground state.", "The gap of a halide in r²SCAN is typically 25 to 35% too narrow, by our tests."], "structure": {"cell": {"a": 3.949, "c": 22.262}, "sites": [["Y", "6c", 0, 0, 0.2418], ["Se", "3a", 0, 0, 0], ["F", "6c", 0, 0, 0.1401], ["F", "6c", 0, 0, 0.4315]], "relaxed_in": "r²SCAN", "starting_structure": "a guess, made by putting other elements into another crystal's structure, and relaxing or resizing it with learned potentials"}, "values": {"sites": {"Y": {"Vzz_1e21_V_per_m2": 2.33, "asymmetry": 0.0}, "Se": {"Vzz_1e21_V_per_m2": -0.47, "asymmetry": 0.0}, "F1": {"Vzz_1e21_V_per_m2": 2.39, "asymmetry": 0.0, "Vzz_axis": "along c (towards a neighbouring Y)"}, "F2": {"Vzz_1e21_V_per_m2": -4.47, "asymmetry": 0.0, "Vzz_axis": "along c"}}}, "ground_state": {"method": "r²SCAN", "program": "dft", "energy_above_hull_meV_per_atom": 22, "magnetic_order": "none"}, "notes_on_the_results": {"notes": ["By Löwdin's projections, F1's p orbital along the axis of Vzz holds 1.85 electrons, and the two across it 1.88 each on average; F2's p orbital along the axis of Vzz holds 1.91 electrons, and the two across it 1.85 each on average. These counts move charge from anions to cations, so they compare only between sites with like neighbours, and to about 0.03 electron. In our tests an imbalance of under 0.2 electron followed the gradient poorly."]}, "run_times": {"this_property": ["r²SCAN single point with electric field gradients (7 atoms, 400 k-points): 7 s on 4 vCPUs (AMD EPYC).", "r²SCAN single point (7 atoms, 400 k-points): 8 s on 4 vCPUs (AMD EPYC).", "Together these used 60 vCPU-seconds."]}}